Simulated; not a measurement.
{"material": "Pm-3m AuZn(110) on Imma Zn₂SnO₄(100) [spinel (110)]", "family": "metals on semiconductors and insulators", "design": {"substrate": "Zn2SnO4", "film": "AuZn", "fit": 1}, "method": "One abrupt interface between two stoichiometric slabs in vacuum, at 0 K, with the film strained to the substrate. Indices are on the axes of each space group's standard setting. Each crystal was relaxed beforehand in r²SCAN+rVV10 in VASP. The learned potential PET-MAD ranked its faces and endings, and with D3 chose the arrangement, and but for magnetic metals and some other magnets set the film's thinning and inner displacements and each slab's far face, which DFT holds as they are. r²SCAN+rVV10 in our DFT code (PAW, 480 eV, dipole correction) relaxed up to 6 Å on each side of the interface, and the same atoms of each slab alone, for up to three pairs of endings. The values are those of the pair with the highest work of separation less the cost of its two cuts, which is the potential's less what the bare slabs gain in DFT. Band edges are those of the unstrained bulk crystals in HSE06, plus any spin–orbit shift from r²SCAN in VASP, lined up by the atoms' potentials in each slab's middle, and followed to the interface along any field there.", "check_against_measurements": {"summary": "The barriers were compared with published measurements on 249 pairs, whatever face was measured and with a pair's two barriers related by its measured gap, and were 0.45 eV off for electrons and 0.53 for holes (root mean square), with the largest misses on wide gaps. Their differences between two substrates under one metal beat predicting none, though for electrons only narrowly without the gaps of over 5 eV, but those between two metals on one substrate didn't: they were 0.44 eV off against 0.38, though 70% of those measured at 0.2 eV or more had the right sign. The works were compared with those of 62 pairs, mostly from liquid drops on ceramics or glass and then raised by 28% (the median by which the solid metals' calculated surface energies exceed their liquids' measured surface tensions), and were 0.76 J/m² too high on average, most of all on nitrides, SiC and diamond, and their differences were worse than predicting none (1.04 against 0.54 J/m²). The dipole is unchecked. Where two metals' barriers were calculated to differ by 0.65 eV or more, the measured difference was typically a third of that, so a ranking of metals is the calculation's, and may not hold in real contacts. The 25 electron barriers that were calculated at 0.6 eV or less, with 1.5 eV or more for holes, were 0.5 eV too low on average. About a fifth of the library was added after this comparison: most of its magnets, ordered alloys and semimetals, every crystal of over 24 atoms, and those with Pr, Nd or a noble gas. Eleven electron barriers with those metals, seven of them Cr's, were then 0.77 eV off, or 0.43 without Cr on BN, which was 2.2 eV too low. Three more were stopped unfinished.", "properties": {"electron barrier": {"bar": "missed, with an error in a change of substrate of 0.63 eV, against a bar of 0.40 and 1.31 for predicting no change", "least_change_taken_as_resolved": "0.65 eV"}, "hole barrier": {"bar": "missed, with an error in a change of substrate of 0.80 eV, against a bar of 0.40 and 1.71 for predicting no change", "least_change_taken_as_resolved": "0.8 eV"}}, "failed": {"a barrier's change between two metals on one substrate": "an error of 0.44 eV, against a bar of 0.40 and 0.38 for predicting no change", "work of separation": "an error in a change of 1.04 J/m², against a bar of 0.45 and 0.54 for predicting no change"}}, "warnings": ["Zn₂SnO₄ is a small ordered cell, which stands for a crystal whose mixed atoms are usually disordered. Its gap and band edges may differ from a random one's by a few tenths of an eV.", "Nothing tests how far the two crystals would react in time, or whether this interface could be grown. Other faces, endings or oxygen contents can give very different values."], "caution": "Some of these results are doubtful; see the notes after them.", "substrate": {"formula": "Zn2SnO4", "space_group": "Imma", "lattice_lengths_A": [5.984, 6.236, 8.66], "face": "(100)", "cells_in_the_ending": 1, "outer_planes_before_relaxing": "ZnO₂, Zn₂Sn₂O₄ at 1.5 Å, Zn₂O₄ at 3.0 Å (the cut goes through a plane of Zn₂O₄, and leaves it partly filled, with ZnO₂)", "on_the_relaxed_bare_face": "each element's outermost atom lies at a depth of 0.0 Å for O, 0.2 Å for Zn and 1.3 Å for Sn", "hse06_gap_eV": 2.82, "r2scan_rvv10_gap_without_spin_orbit_coupling_eV": 1.53, "spin_orbit_coupling_included": true, "bare_ionisation_energy_eV": 7.38, "bare_electron_affinity_eV": 4.56}, "film": {"formula": "AuZn", "space_group": "Pm-3m", "lattice_lengths_A": [3.14, 3.14, 3.14], "face": "(110)", "cells_in_the_ending": 1, "outer_planes_before_relaxing": "AuZn, AuZn at 2.2 Å", "on_the_relaxed_bare_face": "each element's outermost atom lies at a depth of 0.0 Å for Zn and 0.1 Å for Au", "note": "The lattice lengths are the unstrained crystal's, and the bare levels the strained film's.", "bare_work_function_eV": 4.9}, "fit": "4 cells of AuZn(110) on 1 of Zn₂SnO₄(100), with [001] along [010], in 54.0 Å² and 160 atoms; the film is strained by −0.7% and −2.5% in the plane and +1.7% along its normal", "values": {"electron_barrier_eV": 0.05, "hole_barrier_eV": 2.77, "work_of_separation_J_per_m2": 1.49, "shortest_distance_across_A": 1.91, "interface_dipole_eV": 0.29}, "standard_errors": {"electron_barrier_eV": 0.2, "hole_barrier_eV": 0.2, "interface_dipole_eV": 0.2}, "definitions": {"electron_barrier_eV": "The substrate's conduction edge less the Fermi level.", "hole_barrier_eV": "The Fermi level less the substrate's valence edge.", "work_of_separation_J_per_m2": "The energy to part the interface into two relaxed slabs, with the film still strained.", "shortest_distance_across_A": "The shortest distance between an atom of the substrate and one of the film.", "interface_dipole_eV": "How far joining raises the film's levels against the substrate's, from where a common vacuum level puts them.", "standard_errors": "Rough allowances for tied endings, a field in a slab, charge in r²SCAN's bands or a semimetal's gap on the k-mesh. They aren't statistical, and leave out the method's own error."}, "search": ["the learned potential PET-MAD, with D3's dispersion, relaxed 32 placings of 2 pairs of endings, and has a work of separation of 1.53 J/m² for this one", "Zn₂SnO₄ ends, before relaxing and in one cell of its face, in ZnO₂, Zn₂Sn₂O₄ at 1.5 Å, Zn₂O₄ at 3.0 Å (the cut goes through a plane of Zn₂O₄, and leaves it partly filled, with ZnO₂)", "AuZn ends, before relaxing and in one cell of its face, in AuZn, AuZn at 2.2 Å", "Zn₂SnO₄'s indices are on its ordered cell's axes, and its (100) is the (110) face of its parent spinel"], "other_endings": ["in the same DFT with Zn₂SnO₄ ending in ZnSnO₂, Zn₂O₄ at 1.5 Å, Zn₂Sn₂O₄ at 3.0 Å (the cut goes through a plane of Zn₂Sn₂O₄, and leaves it partly filled, with ZnSnO₂), which ranks 0.08 J/m² behind: electron barrier 0.15 eV, hole barrier 2.66 eV, dipole −0.07 eV and work of separation 1.53 J/m², with a bare ionisation energy of 7.63 eV for Zn₂SnO₄ and Zn–O nearest across (its joined cell's furthest atom, of Zn, moved 2.26 Å; less sure, for charge in r²SCAN's own bands, a rearranged joined cell and the start of a reaction or of mixing)"], "bonding": "shortest distance across 1.91 Å (Zn–O, the film's atom first); contacts within 1.17 times their covalent radii and 0.7 Å of both atoms' shortest: Zn–O 3.7 per nm² at 1.91–1.95 Å, Au–Zn 3.7 per nm² at 2.64 Å, Zn–Zn 1.9 per nm² at 2.68 Å", "structure": {"cell_A": [[6.236, 0.0, 0.0], [0.0, 8.66, 0.0], [0.0, 0.0, 50.4]], "symbols": "Zn O O Zn Zn Sn Sn O O O O O O Zn Zn O O Zn Zn Sn Sn O O O O O O Zn Zn O O Zn Zn Sn Sn O O O O O O Zn Zn O O Zn Zn Sn Sn O O O O O O Zn Zn O O Zn Zn Sn Sn O O O O O O Zn Zn O O Zn Zn Sn Sn O O O O O O Zn Zn O O Zn Zn Sn Sn O O O O O O Zn Zn O O Zn Zn Sn Sn O O O O O O Zn Au Zn Au Zn Au Zn Au Zn Au Zn Au Zn Au Zn Au Zn Au Zn Au Zn Au Zn Au Zn Au Zn Au Zn Au Zn Au Zn Au Zn Au Zn Au Zn Au Zn Au Zn Au Zn Au Zn Au Zn", "substrate_atoms": 112, "positions_from_the_learned_potential_A": [[4.68, 6.55, 6.86], [4.68, 8.45, 6.65], [1.56, 8.48, 6.69], [1.56, 5.75, 8.44], [4.68, 2.84, 8.52], [0.04, 0.07, 7.93], [3.08, 0.07, 7.93], [0.08, 2.07, 8.16], [6.12, 6.5, 8.07], [3.04, 2.07, 8.16], [3.23, 6.5, 8.07], [1.56, 8.6, 9.45], [4.68, 8.62, 9.41], [1.56, 2.14, 9.52], [4.68, 6.6, 9.68], [1.56, 4.32, 9.73], [4.68, 4.37, 9.73], [4.68, 1.17, 11.05], [1.56, 7.49, 11.08], [3.12, 4.32, 11.13], [6.23, 4.32, 11.13], [3.21, 6.37, 11.11], [3.02, 2.28, 11.11], [6.14, 6.37, 11.11], [0.1, 2.28, 11.11], [4.68, 4.34, 12.51], [1.56, 4.32, 12.51], [4.68, 6.49, 12.6], [1.56, 2.16, 12.6], [4.68, 8.65, 12.7], [1.56, 0.01, 12.7], [1.56, 5.55, 14.1], [4.68, 3.11, 14.1], [0.0, 0.0, 14.1], [3.12, 0.0, 14.1], [0.11, 2.04, 14.1], [6.13, 6.62, 14.1], [3.01, 2.04, 14.1], [3.22, 6.62, 14.1], [1.56, 0.01, 15.5], [4.68, 8.65, 15.5], [1.56, 2.16, 15.6], [4.68, 6.49, 15.6], [1.56, 4.32, 15.69], [4.68, 4.34, 15.69], [4.68, 1.22, 17.09], [1.56, 7.44, 17.09], [3.12, 4.33, 17.09], [0.0, 4.33, 17.09], [3.22, 6.37, 17.09], [3.01, 2.29, 17.09], [6.13, 6.37, 17.09], [0.11, 2.29, 17.09], [4.68, 4.34, 18.49], [1.56, 4.32, 18.49], [4.68, 6.49, 18.59], [1.56, 2.16, 18.59], [4.68, 8.65, 18.69], [1.56, 0.01, 18.69], [1.56, 5.55, 20.09], [4.68, 3.11, 20.09], [0.0, 0.0, 20.09], [3.12, 0.0, 20.09], [0.11, 2.04, 20.09], [6.13, 6.62, 20.09], [3.01, 2.04, 20.09], [3.22, 6.62, 20.09], [1.56, 0.01, 21.48], [4.68, 8.65, 21.48], [1.56, 2.16, 21.58], [4.68, 6.49, 21.58], [1.56, 4.32, 21.68], [4.68, 4.34, 21.68], [4.68, 1.22, 23.08], [1.56, 7.44, 23.08], [3.12, 4.33, 23.08], [0.0, 4.33, 23.08], [3.22, 6.37, 23.08], [3.01, 2.29, 23.08], [6.13, 6.37, 23.08], [0.11, 2.29, 23.08], [4.68, 4.34, 24.48], [1.56, 4.32, 24.48], [4.68, 6.49, 24.57], [1.56, 2.16, 24.57], [4.68, 8.65, 24.67], [1.56, 0.01, 24.67], [1.56, 5.55, 26.05], [4.68, 3.12, 26.03], [0.0, 8.65, 26.05], [3.12, 8.65, 26.05], [0.09, 2.03, 26.08], [6.12, 6.62, 26.11], [3.02, 2.03, 26.08], [3.23, 6.62, 26.11], [1.56, 0.03, 27.46], [4.68, 0.01, 27.47], [1.56, 2.23, 27.5], [4.68, 6.55, 27.69], [1.56, 4.31, 27.69], [4.68, 4.26, 27.7], [4.68, 1.45, 28.76], [1.56, 7.19, 28.69], [3.13, 4.36, 29.1], [6.22, 4.36, 29.1], [3.19, 6.36, 29.05], [2.98, 2.25, 29.07], [6.16, 6.36, 29.05], [0.14, 2.25, 29.07], [4.68, 4.2, 30.42], [1.56, 4.16, 30.44], [1.56, 1.95, 30.46], [3.12, 8.58, 43.63], [4.68, 2.09, 43.75], [3.12, 2.09, 41.38], [4.68, 8.59, 41.41], [3.12, 8.58, 39.16], [4.68, 2.09, 39.16], [3.11, 2.11, 36.95], [4.68, 8.59, 36.97], [3.1, 8.55, 34.79], [4.68, 2.05, 34.76], [3.17, 1.93, 32.55], [4.67, 8.51, 32.28], [3.12, 4.25, 43.63], [4.68, 6.42, 43.75], [3.12, 6.42, 41.38], [4.68, 4.26, 41.41], [3.12, 4.25, 39.16], [4.68, 6.42, 39.16], [3.12, 6.39, 36.92], [4.68, 4.25, 36.84], [3.13, 4.21, 34.53], [4.68, 6.39, 34.69], [3.11, 6.5, 32.5], [4.68, 4.25, 32.32], [0.0, 8.58, 43.63], [1.56, 2.09, 43.75], [0.0, 2.09, 41.38], [1.56, 8.59, 41.41], [0.0, 8.58, 39.16], [1.56, 2.09, 39.16], [0.01, 2.11, 36.95], [1.56, 8.58, 36.98], [0.02, 8.55, 34.79], [1.56, 2.06, 34.72], [6.17, 1.92, 32.55], [1.56, 8.55, 32.27], [0.0, 4.25, 43.63], [1.56, 6.42, 43.75], [0.0, 6.42, 41.38], [1.56, 4.26, 41.41], [0.0, 4.25, 39.16], [1.56, 6.42, 39.16], [6.23, 6.39, 36.92], [1.56, 4.26, 36.84], [6.22, 4.21, 34.53], [1.56, 6.37, 34.7], [0.01, 6.5, 32.5], [1.56, 4.29, 32.38]], "relaxed_positions_A": [[4.68, 6.55, 6.86], [4.68, 8.45, 6.65], [1.56, 8.48, 6.69], [1.56, 5.75, 8.44], [4.68, 2.84, 8.52], [0.04, 0.07, 7.93], [3.08, 0.07, 7.93], [0.08, 2.07, 8.16], [6.12, 6.5, 8.07], [3.04, 2.07, 8.16], [3.23, 6.5, 8.07], [1.56, 8.6, 9.45], [4.68, 8.62, 9.41], [1.56, 2.14, 9.52], [4.68, 6.6, 9.68], [1.56, 4.32, 9.73], [4.68, 4.37, 9.73], [4.68, 1.17, 11.05], [1.56, 7.49, 11.08], [3.12, 4.32, 11.13], [6.23, 4.32, 11.13], [3.21, 6.37, 11.11], [3.02, 2.28, 11.11], [6.14, 6.37, 11.11], [0.1, 2.28, 11.11], [4.68, 4.34, 12.51], [1.56, 4.32, 12.51], [4.68, 6.49, 12.6], [1.56, 2.16, 12.6], [4.68, 8.65, 12.7], [1.56, 0.01, 12.7], [1.56, 5.55, 14.1], [4.68, 3.11, 14.1], [0.0, 0.0, 14.1], [3.12, 0.0, 14.1], [0.11, 2.04, 14.1], [6.13, 6.62, 14.1], [3.01, 2.04, 14.1], [3.22, 6.62, 14.1], [1.56, 0.01, 15.5], [4.68, 8.65, 15.5], [1.56, 2.16, 15.6], [4.68, 6.49, 15.6], [1.56, 4.32, 15.69], [4.68, 4.34, 15.69], [4.68, 1.22, 17.09], [1.56, 7.44, 17.09], [3.12, 4.33, 17.09], [0.0, 4.33, 17.09], [3.22, 6.37, 17.09], [3.01, 2.29, 17.09], [6.13, 6.37, 17.09], [0.11, 2.29, 17.09], [4.68, 4.34, 18.49], [1.56, 4.32, 18.49], [4.68, 6.49, 18.59], [1.56, 2.16, 18.59], [4.68, 8.65, 18.69], [1.56, 0.01, 18.69], [1.56, 5.55, 20.09], [4.68, 3.11, 20.09], [0.0, 0.0, 20.09], [3.12, 0.0, 20.09], [0.11, 2.04, 20.09], [6.13, 6.62, 20.09], [3.01, 2.04, 20.09], [3.22, 6.62, 20.09], [1.56, 0.01, 21.48], [4.68, 8.65, 21.48], [1.56, 2.16, 21.58], [4.68, 6.49, 21.58], [1.56, 4.32, 21.68], [4.68, 4.34, 21.68], [4.68, 1.22, 23.08], [1.56, 7.44, 23.08], [3.12, 4.33, 23.08], [0.0, 4.33, 23.08], [3.22, 6.37, 23.08], [3.01, 2.29, 23.08], [6.13, 6.37, 23.08], [0.11, 2.29, 23.08], [4.68, 4.34, 24.48], [1.56, 4.32, 24.48], [4.68, 6.49, 24.57], [1.56, 2.16, 24.57], [4.68, 8.65, 24.67], [1.56, 0.01, 24.67], [1.56, 5.54, 26.08], [4.68, 3.13, 26.06], [-0.0, 8.65, 26.05], [3.12, 8.65, 26.05], [0.09, 2.03, 26.06], [6.13, 6.63, 26.08], [3.02, 2.03, 26.06], [3.23, 6.63, 26.08], [1.56, 0.03, 27.45], [4.68, 0.01, 27.47], [1.56, 2.23, 27.51], [4.68, 6.54, 27.69], [1.56, 4.3, 27.67], [4.68, 4.27, 27.69], [4.68, 1.45, 28.8], [1.56, 7.21, 28.75], [3.13, 4.36, 29.1], [6.22, 4.36, 29.1], [3.19, 6.36, 29.02], [2.97, 2.25, 29.05], [6.16, 6.36, 29.02], [0.14, 2.25, 29.05], [4.68, 4.18, 30.4], [1.56, 4.15, 30.43], [1.56, 1.96, 30.47], [3.11, 8.55, 43.67], [4.67, 2.06, 43.78], [3.12, 2.06, 41.41], [4.68, 8.56, 41.45], [3.12, 8.56, 39.19], [4.68, 2.06, 39.19], [3.12, 2.12, 36.98], [4.68, 8.59, 36.98], [3.08, 8.56, 34.8], [4.68, 2.03, 34.77], [3.14, 1.92, 32.58], [4.68, 8.53, 32.2], [3.11, 4.22, 43.67], [4.67, 6.39, 43.78], [3.12, 6.39, 41.41], [4.68, 4.23, 41.45], [3.12, 4.23, 39.19], [4.68, 6.39, 39.19], [3.12, 6.39, 36.96], [4.68, 4.25, 36.82], [3.14, 4.21, 34.5], [4.68, 6.4, 34.74], [3.13, 6.5, 32.56], [4.68, 4.23, 32.31], [-0.0, 8.55, 43.67], [1.56, 2.06, 43.78], [-0.0, 2.06, 41.41], [1.56, 8.56, 41.45], [0.0, 8.56, 39.19], [1.56, 2.06, 39.19], [0.0, 2.12, 36.98], [1.56, 8.58, 37.02], [0.04, 8.56, 34.8], [1.56, 2.07, 34.77], [6.22, 1.92, 32.58], [1.56, 8.51, 32.13], [-0.0, 4.22, 43.67], [1.56, 6.39, 43.78], [-0.0, 6.39, 41.41], [1.56, 4.23, 41.45], [0.0, 4.23, 39.19], [1.56, 6.39, 39.19], [6.23, 6.39, 36.96], [1.56, 4.25, 36.82], [6.22, 4.21, 34.5], [1.56, 6.36, 34.74], [-0.01, 6.5, 32.56], [1.56, 4.32, 32.38]], "largest_force_eV_per_A": 0.028}, "notes_on_the_results": {"known_limit": "Against measurements of liquid metals on crystals with a gap, this method's works of separation did worse than predicting no change. They are those of ideal, clean faces, and can be many times the measured ones, above all on diamond, SiC and nitrides. Our DFT code often warns that a k-mesh, which is shifted off Γ, lacks the crystal's symmetry. For 107 bulk crystals with that warning, the HSE06 gaps were within 0.1 eV of VASP's. Its effect on the slabs is untested. ", "warnings": ["Zn₂SnO₄'s bare levels, and so the dipole, are those of its partly filled plane, and may be far from a real surface's. So may the line-up, where the crystals hardly bond.", "The Fermi level has reached r²SCAN's own conduction band, whose carriers hold it back, so the barriers are less sure. The edges are read just behind the relaxed atoms."]}, "run_times": ["structure search with the learned potential PET-MAD and D3 (160 atoms): 306 s on 16 vCPUs (Intel Xeon).", "r²SCAN+rVV10 potentials and edges of a bulk crystal in our DFT code (14 atoms): 10 s on 16 vCPUs (AMD EPYC).", "HSE06 band edges of a bulk crystal in our DFT code (14 atoms): 15 s on 16 vCPUs (AMD EPYC).", "r²SCAN+rVV10 relaxation of a slab in our DFT code, 5 runs (48 to 160 atoms): 25 to 509 s each on 16 vCPUs (AMD EPYC, Intel Xeon).", "r²SCAN+rVV10 single point of a slab in our DFT code, 2 runs (160 atoms): 290 to 291 s each on 60 vCPUs (AMD EPYC, Intel Xeon).", "r²SCAN+rVV10 single point of a slab in our DFT code, 3 runs (48 to 112 atoms): 63 to 171 s each on 16 vCPUs (AMD EPYC)."]}